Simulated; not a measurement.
{"material": "Fd-3m C(100) on P2₁3 RuGe(100)", "family": "junctions of semiconductors and insulators", "design": {"substrate": "RuGe", "film": "C", "fit": 1}, "method": "One abrupt interface between two stoichiometric slabs in vacuum, at 0 K, with the film strained to the substrate. Indices are on the axes of each space group's standard setting. Each crystal was relaxed beforehand in r²SCAN+rVV10 in VASP. The learned potential PET-MAD ranked its faces and endings, and with D3 chose the arrangement, and but for magnetic metals and some other magnets set the film's thinning and inner displacements and each slab's far face, which DFT holds as they are. r²SCAN+rVV10 in our DFT code (PAW, 480 eV, dipole correction) relaxed up to 6 Å on each side of the interface, and the same atoms of each slab alone, for up to three pairs of endings. The values are those of the pair with the highest work of separation less the cost of its two cuts, which is the potential's less what the bare slabs gain in DFT. Band edges are those of the unstrained bulk crystals in HSE06, plus any spin–orbit shift from r²SCAN in VASP, lined up by the atoms' potentials in each slab's middle, and followed to the interface along any field there.", "check_against_measurements": {"summary": "The valence offsets were compared with published measurements on 103 pairs, whatever face was measured, and the conduction offsets on 40, many of them derived from measured gaps. They were 0.91 and 0.93 eV off (root mean square). Half of the valence offsets were within 0.38 eV, but 19 missed by over 1 eV, and the worst by 3.9 eV. Sorted afterwards, those with a face that is said to be made neutral by a partly filled plane, or with a warning of a field, did no better than predicting no change, and those with a gap of over 6 eV were about 1.2 eV off. The work and the dipole are unchecked. About a fifth of the library was added after this comparison: most of its magnets, ordered alloys and semimetals, every crystal of over 24 atoms, and those with Pr, Nd or a noble gas.", "properties": {"valence offset": {"bar": "missed, with a mean error in a change of 0.92 eV, against a bar of 0.35 and 1.76 for predicting no change", "least_change_taken_as_resolved": "0.95 eV"}, "conduction offset": {"bar": "missed, with a mean error in a change of 0.70 eV, against a bar of 0.35 and 1.42 for predicting no change", "least_change_taken_as_resolved": "0.95 eV"}}}, "known_limit": "Our DFT code often warns that a k-mesh, which is shifted off Γ, lacks the crystal's symmetry. For 107 bulk crystals with that warning, the HSE06 gaps were within 0.1 eV of VASP's. Its effect on the slabs is untested.", "warnings": ["Nothing tests how far the two crystals would react in time, or whether this interface could be grown. Other faces, endings or oxygen contents can give very different values."], "caution": "Some of these results are doubtful; see the notes after them.", "substrate": {"formula": "RuGe", "space_group": "P2_13", "lattice_lengths_A": [4.843, 4.843, 4.843], "face": "(100)", "cells_in_the_ending": 1, "outer_planes_before_relaxing": "RuGe, RuGe at 1.1 Å, RuGe at 2.5 Å", "on_the_relaxed_bare_face": "each element's outermost atom lies at a depth of 0.0 Å for Ge and 0.1 Å for Ru", "hse06_gap_eV": 0.55, "r2scan_rvv10_gap_without_spin_orbit_coupling_eV": 0.19, "spin_orbit_coupling_included": true, "bare_ionisation_energy_eV": 4.9, "bare_electron_affinity_eV": 4.35}, "film": {"formula": "C", "space_group": "Fd-3m", "lattice_lengths_A": [3.559, 3.559, 3.559], "face": "(100)", "cells_in_the_ending": 1, "outer_planes_before_relaxing": "C, C at 0.9 Å, C at 1.8 Å, C at 2.7 Å", "note": "The lattice lengths are the unstrained crystal's, and the bare levels the strained film's.", "hse06_gap_eV": 5.3, "r2scan_rvv10_gap_without_spin_orbit_coupling_eV": 4.34, "spin_orbit_coupling_included": false, "bare_ionisation_energy_eV": 6.51, "bare_electron_affinity_eV": 1.21}, "fit": "4 cells of C(100) on 1 of RuGe(100), with [011] along [010], in 23.5 Å² and 112 atoms; the film is strained by −3.8% and −3.8% in the plane and +0.8% along its normal", "values": {"valence_offset_eV": -0.16, "conduction_offset_eV": 4.59, "work_of_separation_J_per_m2": 3.67, "shortest_distance_across_A": 1.91, "interface_dipole_eV": 1.46, "alignment": "straddling (type I), with the lower conduction edge in RuGe and the higher valence edge in RuGe"}, "standard_errors": {}, "definitions": {"valence_offset_eV": "The film's valence edge less the substrate's.", "conduction_offset_eV": "The film's conduction edge less the substrate's.", "work_of_separation_J_per_m2": "The energy to part the interface into two relaxed slabs, with the film still strained.", "shortest_distance_across_A": "The shortest distance between an atom of the substrate and one of the film.", "interface_dipole_eV": "How far joining raises the film's levels against the substrate's, from where a common vacuum level puts them."}, "search": ["the learned potential PET-MAD, with D3's dispersion, relaxed 32 placings, and has a work of separation of 3.67 J/m² for this one", "RuGe ends, before relaxing and in one cell of its face, in RuGe, RuGe at 1.1 Å, RuGe at 2.5 Å", "C ends, before relaxing and in one cell of its face, in C, C at 0.9 Å, C at 1.8 Å, C at 2.7 Å", "the far face of C, away from the interface, is capped with hydrogen, which the count of atoms includes"], "other_endings": [], "bonding": "shortest distance across 1.91 Å (C–Ge, the film's atom first); contacts within 1.17 times their covalent radii and 0.7 Å of both atoms' shortest: C–Ge 4.3 per nm² at 1.91 Å, C–Ru 12.8 per nm² at 2.22–2.37 Å", "structure": {"cell_A": [[4.843, 0.0, 0.0], [0.0, 4.843, 0.0], [0.0, 0.0, 51.84]], "symbols": "Ru Ge Ge Ru Ru Ge Ge Ru Ru Ge Ge Ru Ru Ge Ge Ru Ru Ge Ge Ru Ru Ge Ge Ru Ru Ge Ge Ru Ru Ge Ge Ru Ru Ge Ge Ru Ru Ge Ge Ru C C C C C C C C C C C C C C C C H H C C C C C C C C C C C C C C C C H H C C C C C C C C C C C C C C C C H H C C C C C C C C C C C C C C C C H H", "substrate_atoms": 40, "positions_from_the_learned_potential_A": [[1.58, 0.74, 6.76], [0.85, 3.15, 6.66], [3.99, 0.75, 7.38], [3.17, 3.1, 7.64], [0.63, 4.19, 8.96], [1.65, 1.68, 9.05], [3.21, 4.06, 9.91], [4.23, 1.8, 10.07], [1.81, 0.63, 11.3], [0.79, 3.21, 11.48], [4.05, 0.79, 12.32], [3.04, 3.04, 12.49], [0.62, 4.22, 13.74], [1.63, 1.63, 13.91], [3.21, 4.05, 14.74], [4.22, 1.8, 14.91], [1.8, 0.62, 16.16], [0.79, 3.21, 16.33], [4.05, 0.79, 17.17], [3.04, 3.04, 17.34], [0.62, 4.22, 18.58], [1.63, 1.63, 18.75], [3.21, 4.05, 19.59], [4.22, 1.8, 19.76], [1.8, 0.62, 21.0], [0.79, 3.21, 21.17], [4.05, 0.79, 22.01], [3.04, 3.04, 22.18], [0.62, 4.22, 23.42], [1.63, 1.63, 23.59], [3.2, 4.06, 24.42], [4.23, 1.8, 24.6], [1.8, 0.61, 25.85], [0.77, 3.21, 26.03], [4.12, 0.73, 26.83], [3.06, 3.07, 26.94], [0.74, 4.17, 28.45], [1.66, 1.66, 28.5], [3.26, 4.19, 29.14], [4.1, 1.71, 29.17], [1.8, 4.12, 44.14], [1.65, 2.91, 43.3], [0.44, 2.91, 42.39], [0.45, 4.12, 41.5], [1.66, 4.12, 40.6], [1.66, 2.91, 39.71], [0.45, 2.91, 38.81], [0.45, 4.12, 37.92], [1.66, 4.12, 37.02], [1.66, 2.91, 36.12], [0.45, 2.91, 35.23], [0.44, 4.12, 34.33], [1.65, 4.12, 33.48], [1.65, 2.9, 32.62], [0.53, 2.91, 31.6], [0.91, 4.12, 30.75], [2.81, 4.11, 44.37], [1.46, 4.13, 45.18], [1.8, 1.7, 44.14], [1.65, 0.49, 43.3], [0.44, 0.48, 42.39], [0.45, 1.7, 41.5], [1.66, 1.7, 40.6], [1.66, 0.48, 39.71], [0.45, 0.48, 38.81], [0.45, 1.7, 37.92], [1.66, 1.69, 37.02], [1.66, 0.48, 36.12], [0.45, 0.48, 35.23], [0.44, 1.69, 34.34], [1.65, 1.7, 33.48], [1.65, 0.49, 32.62], [0.53, 0.48, 31.6], [0.76, 1.69, 30.78], [2.81, 1.69, 44.37], [1.46, 1.71, 45.18], [4.22, 4.12, 44.14], [4.07, 2.91, 43.3], [2.87, 2.91, 42.39], [2.87, 4.12, 41.5], [4.08, 4.12, 40.6], [4.08, 2.91, 39.71], [2.87, 2.91, 38.81], [2.87, 4.12, 37.92], [4.08, 4.12, 37.02], [4.08, 2.91, 36.12], [2.87, 2.91, 35.23], [2.88, 4.12, 34.33], [4.08, 4.12, 33.4], [4.09, 2.91, 32.47], [2.8, 2.9, 31.66], [2.48, 4.12, 30.89], [0.39, 4.11, 44.37], [3.88, 4.13, 45.18], [4.22, 1.7, 44.14], [4.07, 0.49, 43.3], [2.87, 0.48, 42.39], [2.87, 1.7, 41.5], [4.08, 1.7, 40.6], [4.08, 0.48, 39.71], [2.87, 0.48, 38.81], [2.87, 1.7, 37.92], [4.08, 1.69, 37.02], [4.08, 0.48, 36.12], [2.87, 0.48, 35.23], [2.88, 1.7, 34.33], [4.09, 1.69, 33.39], [4.09, 0.48, 32.47], [2.8, 0.49, 31.66], [2.56, 1.7, 30.8], [0.39, 1.69, 44.37], [3.88, 1.71, 45.18]], "relaxed_positions_A": [[1.58, 0.74, 6.76], [0.85, 3.15, 6.66], [3.99, 0.75, 7.38], [3.17, 3.1, 7.64], [0.63, 4.19, 8.96], [1.65, 1.68, 9.05], [3.21, 4.06, 9.91], [4.23, 1.8, 10.07], [1.81, 0.63, 11.3], [0.79, 3.21, 11.48], [4.05, 0.79, 12.32], [3.04, 3.04, 12.49], [0.62, 4.22, 13.74], [1.63, 1.63, 13.91], [3.21, 4.05, 14.74], [4.22, 1.8, 14.91], [1.8, 0.62, 16.16], [0.79, 3.21, 16.33], [4.05, 0.79, 17.17], [3.04, 3.04, 17.34], [0.62, 4.22, 18.58], [1.63, 1.63, 18.75], [3.21, 4.05, 19.59], [4.22, 1.8, 19.76], [1.8, 0.62, 21.0], [0.79, 3.21, 21.17], [4.05, 0.79, 22.01], [3.04, 3.04, 22.18], [0.62, 4.22, 23.42], [1.63, 1.63, 23.59], [3.21, 4.06, 24.43], [4.22, 1.8, 24.57], [1.8, 0.62, 25.83], [0.77, 3.2, 26.06], [4.11, 0.73, 26.8], [3.05, 3.05, 26.94], [0.73, 4.22, 28.4], [1.71, 1.68, 28.64], [3.27, 4.24, 29.12], [4.14, 1.77, 29.12], [1.86, 4.13, 44.15], [1.71, 2.92, 43.31], [0.5, 2.92, 42.4], [0.51, 4.13, 41.51], [1.72, 4.13, 40.62], [1.72, 2.92, 39.72], [0.51, 2.92, 38.83], [0.51, 4.13, 37.93], [1.72, 4.13, 37.03], [1.72, 2.92, 36.14], [0.51, 2.92, 35.24], [0.5, 4.13, 34.34], [1.72, 4.13, 33.48], [1.71, 2.91, 32.62], [0.57, 2.92, 31.61], [0.95, 4.13, 30.76], [2.87, 4.12, 44.38], [1.52, 4.14, 45.19], [1.86, 1.71, 44.15], [1.71, 0.5, 43.31], [0.5, 0.5, 42.4], [0.51, 1.71, 41.51], [1.72, 1.71, 40.62], [1.72, 0.5, 39.72], [0.51, 0.5, 38.83], [0.51, 1.71, 37.93], [1.72, 1.71, 37.03], [1.72, 0.5, 36.14], [0.51, 0.5, 35.24], [0.5, 1.71, 34.35], [1.71, 1.71, 33.49], [1.71, 0.51, 32.62], [0.58, 0.49, 31.6], [0.76, 1.71, 30.79], [2.87, 1.7, 44.38], [1.52, 1.72, 45.19], [4.28, 4.13, 44.15], [4.14, 2.92, 43.31], [2.93, 2.92, 42.4], [2.93, 4.13, 41.51], [4.14, 4.13, 40.62], [4.14, 2.92, 39.72], [2.93, 2.92, 38.83], [2.93, 4.13, 37.93], [4.14, 4.13, 37.03], [4.14, 2.92, 36.14], [2.93, 2.92, 35.24], [2.94, 4.13, 34.34], [4.14, 4.13, 33.4], [4.15, 2.93, 32.48], [2.87, 2.91, 31.66], [2.54, 4.13, 30.88], [0.45, 4.12, 44.38], [3.94, 4.14, 45.19], [4.28, 1.71, 44.15], [4.14, 0.5, 43.31], [2.93, 0.5, 42.4], [2.93, 1.71, 41.51], [4.14, 1.71, 40.62], [4.14, 0.5, 39.72], [2.93, 0.5, 38.83], [2.93, 1.71, 37.93], [4.14, 1.71, 37.03], [4.14, 0.5, 36.14], [2.93, 0.5, 35.24], [2.94, 1.71, 34.34], [4.15, 1.71, 33.4], [4.15, 0.49, 32.48], [2.87, 0.5, 31.66], [2.68, 1.71, 30.8], [0.45, 1.7, 44.38], [3.94, 1.72, 45.19]], "largest_force_eV_per_A": 0.057}, "notes_on_the_results": {"warnings": ["Alone, the slab of RuGe has states deep in its gap, as a face that isn't fully reconstructed does. Its bare levels, the dipole and the work may therefore be far from a real surface's, and so may the line-up where the crystals hardly bond.", "The slab of C carries a field, by which its levels are put 0.22 eV higher at the interface than in its middle. The values are less sure for that.", "Alone, the slab of C has states deep in its gap, as a face that isn't fully reconstructed does. Its bare levels, the dipole and the work may therefore be far from a real surface's, and so may the line-up where the crystals hardly bond."]}, "run_times": ["structure search with the learned potential PET-MAD and D3 (112 atoms): 355 s on 16 vCPUs (Intel Xeon).", "r²SCAN+rVV10 potentials and edges of a bulk crystal in our DFT code, 2 runs (2 to 8 atoms): 7 to 8 s each on 16 vCPUs (AMD EPYC).", "HSE06 band edges of a bulk crystal in our DFT code, 2 runs (2 to 8 atoms): 4 to 30 s each on 16 vCPUs (AMD EPYC, Intel Xeon).", "r²SCAN+rVV10 relaxation of a slab in our DFT code, 5 runs (40 to 112 atoms): 57 to 1,795 s each on 16 vCPUs (AMD EPYC, Intel Xeon).", "r²SCAN+rVV10 single point of a slab in our DFT code, 3 runs (40 to 112 atoms): 24 to 257 s each on 16 vCPUs (AMD EPYC)."]}